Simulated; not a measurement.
{"property": "local vibrational modes of a defect", "host": "4H-SiC", "formula": "SiC", "defect": "F on a site of C paired with Si on a site of C", "symbol": "F_C–Si_C", "charge": "0", "space_group_of_the_host": "P6_3mc", "series": ["Local modes of F on a site of C paired with another defect, in 4H-SiC", "Local modes of F_C–Si_C in 4H-SiC, by charge", "Local modes of F_C–Si_C(0) across hosts"], "method": "Every value is calculated by DFT, and not measured, in the plane-wave PAW program VASP 6.6.1, and is in the meta-GGA r²SCAN unless it's under another method's name. The cell has 96 sites, on the lattice of r²SCAN in our DFT code, with one mean-value k-point, a cutoff of 500 eV and the PAW files C_GW_new, F_GW_new and Si. Each run began with a rough one in PBEsol. The form and spin that it starts from were the lowest at this charge in HSE06, in a search of many sites, shapes and spins in our DFT code, on an earlier build, in which this charge is stable for some Fermi levels. That leaves out states whose carrier spreads into the host's bands. Such a search misses a lower form in about 4% of cases. r²SCAN relaxed that start, and moved the light atom (F#1) by ±0.02 Å along three axes. The other force constants began as the perfect supercell's in r²SCAN, with guessed springs for new bonds. Those that a local mode needs were then calculated, by further moves along it, until at least 95% of it lay along calculated moves. That analysis is by our own code. To compare methods, the screened hybrid HSE06 and the GGAs PBEsol and RPBE were each set to relax the defect in that cell, and to move one light atom there along its stiffest axis. All keep that one lattice. Each method's own would change its values. There is no dispersion term, spin–orbit coupling, temperature or zero-point expansion of the lattice.", "lab_check": "For modes of heavier atoms, r²SCAN passed a check against 45 measured lines in semiconductors, with none in an oxide. It found no mode for one. Its harmonic values of the rest were 2.0% off on average and 9% at worst, and its changes between defects in one host were 8% off, with the right sign in 269 of the 270 that were over 3%. HSE06 was about 2% off, and PBEsol and RPBE 3 to 4% too low. Over both H and heavier atoms, 45 isotope shifts were 4.6% off. Most of the measured lines were read in abstracts, reviews and tables, and no mode in a gap of the host's bands was among them.", "known_error": "In 95 defects in oxides, nitrides and other crystals with wide gaps, a cell of about twice this size changed local modes by 0.5% on average and 2.6% at most, but for one that relaxed otherwise. A 2×2×2 k-mesh changed those of about 120 defects by 0.2% on average and 3% at most. Harder PAW files at 950 eV changed 115 defects' modes by 0.5% on average and 7% at most. Moving every atom changed three defects' by at most 0.2%. A mode near a band's edge can count as local in one cell and not in another, and one can be missed if it's weakly localised, above all in a gap, or if it lies mostly on a displaced neighbour. Under 1,000 cm⁻¹ HSE06's values, which come from its forces, are now and then rough. ", "definitions": "A local mode here lies outside the perfect crystal's phonon bands (over 1% above their top, or in a gap and 2.5% clear of them), and has at least 30% of its kinetic energy on the light atoms and their neighbours. The defect's other atoms may have modes of their own, which are given apart, and only where they were calculated and lie over 2% above the bands. The point group is that of the atoms within about 3 Å of the defect, to 0.05 Å. Modes that it makes degenerate are given as one, at their mean, since the cell's shape and its k-points can split them, and can lower the point group too. Wavenumbers are harmonic unless they're called anharmonic, and are for each element's commonest isotope. Whether a mode shows in infrared absorption or Raman scattering isn't calculated. A light atom's force constants and own wavenumbers are with every other atom held, along its three principal axes, and aren't lines of a spectrum. Its quartiles are those of the wavenumbers among which its kinetic energy along that axis is shared once all atoms move. Inside the host's bands these are rough, since they rest mostly on the perfect crystal's force constants, and are no sharp lines. A small v is a vacancy.", "notes": ["PBEsol has no values, as by our test it relaxed to another structure, or put the unpaired electrons elsewhere."], "structure_in_r²SCAN": {"shape": "One F lies 0.87 Å from a 4-fold site of C, with 2 Si at 1.63 to 2.13 Å. One Si lies on a 4-fold site of C, with 4 Si at 2.16 to 2.21 Å. Those two atoms are 3.03 Å apart. Of the host's other atoms, these have drawn together: Si–Si from 3.08 to 2.47 Å.", "point_group": "C1", "atoms_Å": {"F#1": "0.000 0.000 0.000", "Si#2": "0.312 -0.235 -1.581", "Si#3": "-1.009 -2.753 0.754", "Si#4": "-1.346 0.696 1.494"}, "largest_force_left_eV/Å": 0.01}, "electrons_in_r²SCAN": {"net_spin_μB": 1, "moments_in_the_atoms'_spheres_μB": {"Si#4": 0.19}, "least_gap_within_one_spin_at_the_k_point_eV": 0.88, "energies_of_other_net_spins_above_it_unrelaxed_eV": {"3 μB": 2.82}}, "top_of_the_host's_phonon_bands_in_r²SCAN": "956 cm⁻¹, from the force constants of a perfect cell of 160 sites. Those lack the long-range field of the longest longitudinal optical waves, which may lie higher, or in a gap. Without that field a gap among the optical bands can also close, and a mode in it then isn't listed.", "local_modes": "In r²SCAN none was found about F#1, whose motion is shared among the host's own modes, or only weakly localised.", "light_atoms_in_r²SCAN": [{"atom": "F#1", "neighbours_Å": {"Si#2": 1.628}, "principal_axes": [{"axis": "-0.06 0.03 1.00", "force_constant_eV/Å²": 25.6, "own_wavenumber_cm⁻¹": 606, "quartiles_cm⁻¹": [310, 720, 740]}, {"axis": "-0.10 0.99 -0.03", "force_constant_eV/Å²": 4.78, "own_wavenumber_cm⁻¹": 262, "quartiles_cm⁻¹": [190, 210, 270]}, {"axis": "0.99 0.11 0.06", "force_constant_eV/Å²": 2.94, "own_wavenumber_cm⁻¹": 205, "quartiles_cm⁻¹": [140, 140, 190]}]}], "own_wavenumber_of_F#1_along_its_stiffest_axis": {"by_method_cm⁻¹": {"r²SCAN": 606, "HSE06": 603, "RPBE": 451}, "methods'_range_as_%_of_their_mean": 27.9}, "bonds_by_method_Å": {"F#1–Si#2": {"r²SCAN": 1.628, "HSE06": 1.628, "RPBE": 1.7}}, "host_crystal": {"primitive_cell_Å": ["3.0779 0.0000 0.0000", "-1.5390 2.6655 0.0000", "0.0000 0.0000 10.0772"], "supercell_matrices": {"96 sites": [[4, 2, 0], [-2, 2, 0], [1, 2, 1]]}}, "run_times": ["r²SCAN relaxation, force constants and local modes, in VASP, in the small cell (96 atoms): 4,975 s on 16 vCPUs (AMD EPYC).", "HSE06 relaxation and displacements, in VASP, in the small cell (96 atoms): 2,040 s on 32 vCPUs (AMD EPYC).", "PBEsol relaxation and displacements, in VASP, in the small cell (96 atoms): 838 s on 16 vCPUs (AMD EPYC).", "RPBE relaxation and displacements, in VASP, in the small cell (96 atoms): 734 s on 16 vCPUs (AMD EPYC).", "r²SCAN single point at another spin, in VASP, in the small cell (96 atoms): 162 s on 16 vCPUs (Intel Xeon)."]}